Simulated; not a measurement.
{"formula": "Nb3PoCl7", "space_group": "P6_3mc", "property": "Bader charges", "method": {"name": "r²SCAN+rVV10, with Bader's analysis of the density", "program": "our DFT code", "known_error": "In our tests on over 100 crystals, our DFT code's and VASP's mean charges of an element differed by 0.01 e in the median, and by about 0.3 e at most, in perchlorates, where our DFT code's match a calculation with all the electrons."}, "notes": ["Sites are numbered by element in the order of the structure's list, and are given only where an element's atoms differ by 0.05 e or more.", "A Bader charge is not an oxidation state: in a salt it's usually smaller, and in an alloy it also counts how the atoms share the space.", "Our own script averages the atoms' charges, and gives any maximum of the density on a bond between two like atoms of a non-metal or metalloid to those atoms.", "The values leave out spin–orbit coupling.", "The remaining notes are on the crystal's structure and ground state.", "Nearly all the compounds of Po from which the hull is built are copies of like elements' compounds, so a missing competing phase is likelier than usual."], "caution": "The crystal's structure or ground state is in some doubt; see the notes after the results.", "values": {"mean_charges_e": {"Nb": 1.52, "Po": -0.21, "Cl": -0.62}, "charges_of_unlike_sites_e": {"Cl1": -0.66, "Cl2": -0.59, "Cl3": -0.64}, "mean_basin_volumes_Å3": {"Nb": 13.8, "Po": 38.1, "Cl": 27.3}}, "structure": {"cell": {"a": 6.895, "c": 13.615}, "sites": [["Nb", "6c", 0.14, 0.86, 0], ["Po", "2a", 0, 0, 0.1637], ["Cl", "2b", "1/3", "2/3", 0.8982], ["Cl", "6c", 0.1668, 0.8332, 0.3851], ["Cl", "6c", 0.4996, 0.5004, 0.0951]], "relaxed_in": "r²SCAN+rVV10", "starting_structure": "a guess, made by putting other elements into another crystal's structure, with its cell estimated from like compounds, by learned potentials and a fit to DFT's volumes"}, "ground_state": {"method": "r²SCAN+rVV10", "program": "our DFT code", "energy_above_hull_meV_per_atom": 18, "magnetic_order": "none"}, "notes_on_the_results": {"notes": ["The basins leave out 3% of the cell, where the density is under 0.001 electrons per bohr³.", "The remaining notes are on the crystal's structure and ground state.", "The crystal lies 18 meV per atom above another structure of this formula, one built by analogy with a form of Nb₃TeCl₇, in space group P-3m1.", "Spin–orbit coupling narrows the gap in r²SCAN+rVV10 little, if at all. In our tests on such compounds of Pb, Bi or Po, that gap was typically 20 to 30% narrower than HSE06's, which may itself be too wide."]}, "run_times": {"this_property": ["Our DFT code, r²SCAN+rVV10 single point with Bader charges (22 atoms, 108 k-points): 25 s on 16 vCPUs (Intel Xeon)."]}}